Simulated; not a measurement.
{"series": "Ta clusters on Cu(111)", "what_changes": "the number of atoms", "about": "These values are gathered from the members' own records, and the series may have further members that aren't given here. A pair of members is compared in the methods that have both. The methods disagree on it if two put it in opposite orders, each by more than any stated margin, and it's otherwise too close to tell if one is within that margin. Signs are counted likewise. A percentage is null where the mean size is within the margin. Agreement between methods doesn't show that they're right.", "quantities": [{"quantity": "binding of the last atom, against a lone adatom, in eV", "methods_and_checks": ["Slab DFT in our DFT code, on the lowest flat and heaped clusters that a search with learned potentials and DFT found. Each semilocal method relaxed those, and any hybrid's or VASP's values are single points. A positive binding is a gain. One that breaks or much stretches a bond of the slab counts as reacted, and is used only where no other was found, or where most clusters react. A cluster is heaped if an atom sits on top of others, or stands over 1.2 Å above one and clearly further from the slab, so an upright one counts. Any other is called flat, and can be tilted, puckered or even three-dimensional. Either may be a saddle. This method missed our own marks against measurements. In r²SCAN+rVV10, dimers' binding on metals had a median error of 47% (0.09 eV; always guessing the measured median gives 34%), too strong in 6 of 14, with the right sign in 10 of 11 changes over 0.1 eV. Lone atoms' binding, nearly all on metals, had a median error of 26% (0.53 eV; always guessing the measured median gives 15%), too strong in 21 of 26, with the right sign in 48 of 62 changes over 0.1 eV. Whether the flat cluster of six is the lower gave the observed wetting in 50 of 59 pairs, and wrongly said 'wets' in 9 and 'does not wet' in 0, while guessing that metals alone are wetted gets 50. No nitride, silica or passivated face was among these. The search can miss a form's lowest cluster, and the slab, its mesh or a sheet's cell can be too small. A search of twice the effort from another seed, on 25 random pairs whose surface mostly stays intact, ended over 0.1 eV lower for 8 of 129 structures and as much higher for 1 (by at most 1.2 eV, or 11% of that one's binding against free atoms). It found 6 forms that the first hadn't, and missed 3. With a denser mesh (and a metal one layer thicker) or a wider sheet, the binding per atom of 12 clusters of four against free atoms moved by at most 0.09 eV (2%). Heaped less flat moved by at most 0.11 eV (10% of its mean size), but for one case whose new search missed the lowest heap, by 2.0 eV."], "members": [{"member": "2 atoms", "r²SCAN+rVV10": 2.31, "RPBE": 2.43, "PBEsol": 2.63}, {"member": "3 atoms", "note": "A reacted structure lies 0.8 eV lower in r²SCAN+rVV10. Its own record lists doubts.", "r²SCAN+rVV10": 3.18, "RPBE": 3.22, "PBEsol": 3.38}, {"member": "4 atoms", "note": "Its own record lists doubts.", "r²SCAN+rVV10": 2.88, "RPBE": 2.84, "PBEsol": 3.1}, {"member": "5 atoms", "note": "Its own record lists doubts.", "r²SCAN+rVV10": 2.77, "RPBE": 3.04, "PBEsol": 2.9}, {"member": "6 atoms", "note": "Its own record lists doubts.", "r²SCAN+rVV10": 3.13, "RPBE": 2.74, "PBEsol": 3.18}], "agreement": {"margin": 0.05, "all methods": {"on_each_member's_sign": {"agree": 5, "disagree": 0}, "on_each_pair's_order": {"agree": 6, "disagree": 3, "too_close_to_tell": 1}}, "RPBE against r²SCAN+rVV10": {"on_each_member's_sign": {"agree": 5, "disagree": 0}, "on_each_pair's_order": {"agree": 6, "disagree": 3, "too_close_to_tell": 1}, "mean_difference": 0.0, "mean_absolute_difference_as_percent_of_the_mean_size": 6.0, "mean_absolute_difference_in_changes_between_members_as_percent_of_their_mean_size": 70.5}, "PBEsol against r²SCAN+rVV10": {"on_each_member's_sign": {"agree": 5, "disagree": 0}, "on_each_pair's_order": {"agree": 9, "disagree": 0, "too_close_to_tell": 1}, "mean_difference": 0.184, "mean_absolute_difference_as_percent_of_the_mean_size": 6.4, "mean_absolute_difference_in_changes_between_members_as_percent_of_their_mean_size": 30.0}}}, {"quantity": "energy per atom over the bulk metal, in eV", "methods_and_checks": ["Slab DFT in our DFT code, on the lowest flat and heaped clusters that a search with learned potentials and DFT found. Each semilocal method relaxed those, and any hybrid's or VASP's values are single points. A positive binding is a gain. One that breaks or much stretches a bond of the slab counts as reacted, and is used only where no other was found, or where most clusters react. A cluster is heaped if an atom sits on top of others, or stands over 1.2 Å above one and clearly further from the slab, so an upright one counts. Any other is called flat, and can be tilted, puckered or even three-dimensional. Either may be a saddle. This method missed our own marks against measurements. In r²SCAN+rVV10, dimers' binding on metals had a median error of 47% (0.09 eV; always guessing the measured median gives 34%), too strong in 6 of 14, with the right sign in 10 of 11 changes over 0.1 eV. Lone atoms' binding, nearly all on metals, had a median error of 26% (0.53 eV; always guessing the measured median gives 15%), too strong in 21 of 26, with the right sign in 48 of 62 changes over 0.1 eV. Whether the flat cluster of six is the lower gave the observed wetting in 50 of 59 pairs, and wrongly said 'wets' in 9 and 'does not wet' in 0, while guessing that metals alone are wetted gets 50. No nitride, silica or passivated face was among these. The search can miss a form's lowest cluster, and the slab, its mesh or a sheet's cell can be too small. A search of twice the effort from another seed, on 25 random pairs whose surface mostly stays intact, ended over 0.1 eV lower for 8 of 129 structures and as much higher for 1 (by at most 1.2 eV, or 11% of that one's binding against free atoms). It found 6 forms that the first hadn't, and missed 3. With a denser mesh (and a metal one layer thicker) or a wider sheet, the binding per atom of 12 clusters of four against free atoms moved by at most 0.09 eV (2%). Heaped less flat moved by at most 0.11 eV (10% of its mean size), but for one case whose new search missed the lowest heap, by 2.0 eV."], "members": [{"member": "2 atoms", "r²SCAN+rVV10": 3.07, "RPBE": 2.93, "PBEsol": 3.04}, {"member": "3 atoms", "note": "A reacted structure lies 0.8 eV lower in r²SCAN+rVV10. Its own record lists doubts.", "r²SCAN+rVV10": 2.39, "RPBE": 2.26, "PBEsol": 2.35}, {"member": "4 atoms", "note": "Its own record lists doubts.", "r²SCAN+rVV10": 2.13, "RPBE": 2.02, "PBEsol": 2.07}, {"member": "5 atoms", "note": "Its own record lists doubts.", "r²SCAN+rVV10": 2.0, "RPBE": 1.84, "PBEsol": 1.95}, {"member": "6 atoms", "note": "Its own record lists doubts.", "r²SCAN+rVV10": 1.85, "RPBE": 1.76, "PBEsol": 1.82}], "agreement": {"margin": 0.04, "all methods": {"on_each_member's_sign": {"agree": 5, "disagree": 0}, "on_each_pair's_order": {"agree": 10, "disagree": 0}}, "RPBE against r²SCAN+rVV10": {"on_each_member's_sign": {"agree": 5, "disagree": 0}, "on_each_pair's_order": {"agree": 10, "disagree": 0}, "mean_difference": -0.126, "mean_absolute_difference_as_percent_of_the_mean_size": 5.5, "mean_absolute_difference_in_changes_between_members_as_percent_of_their_mean_size": 6.0}, "PBEsol against r²SCAN+rVV10": {"on_each_member's_sign": {"agree": 5, "disagree": 0}, "on_each_pair's_order": {"agree": 10, "disagree": 0}, "mean_difference": -0.042, "mean_absolute_difference_as_percent_of_the_mean_size": 1.8, "mean_absolute_difference_in_changes_between_members_as_percent_of_their_mean_size": 2.8}}}, {"quantity": "heaped less flat, for the whole cluster (positive if flat is lower), in eV", "methods_and_checks": ["Slab DFT in our DFT code, on the lowest flat and heaped clusters that a search with learned potentials and DFT found. Each semilocal method relaxed those, and any hybrid's or VASP's values are single points. A positive binding is a gain. One that breaks or much stretches a bond of the slab counts as reacted, and is used only where no other was found, or where most clusters react. A cluster is heaped if an atom sits on top of others, or stands over 1.2 Å above one and clearly further from the slab, so an upright one counts. Any other is called flat, and can be tilted, puckered or even three-dimensional. Either may be a saddle. This method missed our own marks against measurements. In r²SCAN+rVV10, dimers' binding on metals had a median error of 47% (0.09 eV; always guessing the measured median gives 34%), too strong in 6 of 14, with the right sign in 10 of 11 changes over 0.1 eV. Lone atoms' binding, nearly all on metals, had a median error of 26% (0.53 eV; always guessing the measured median gives 15%), too strong in 21 of 26, with the right sign in 48 of 62 changes over 0.1 eV. Whether the flat cluster of six is the lower gave the observed wetting in 50 of 59 pairs, and wrongly said 'wets' in 9 and 'does not wet' in 0, while guessing that metals alone are wetted gets 50. No nitride, silica or passivated face was among these. The search can miss a form's lowest cluster, and the slab, its mesh or a sheet's cell can be too small. A search of twice the effort from another seed, on 25 random pairs whose surface mostly stays intact, ended over 0.1 eV lower for 8 of 129 structures and as much higher for 1 (by at most 1.2 eV, or 11% of that one's binding against free atoms). It found 6 forms that the first hadn't, and missed 3. With a denser mesh (and a metal one layer thicker) or a wider sheet, the binding per atom of 12 clusters of four against free atoms moved by at most 0.09 eV (2%). Heaped less flat moved by at most 0.11 eV (10% of its mean size), but for one case whose new search missed the lowest heap, by 2.0 eV."], "members": [{"member": "4 atoms", "note": "Its own record lists doubts.", "r²SCAN+rVV10": 0.66, "RPBE": 0.25, "PBEsol": 0.66}, {"member": "5 atoms", "note": "Its own record lists doubts.", "r²SCAN+rVV10": -0.24, "RPBE": -0.63, "PBEsol": -0.24}, {"member": "6 atoms", "note": "Its own record lists doubts.", "r²SCAN+rVV10": -0.57, "RPBE": -0.65, "PBEsol": -0.45}], "agreement": {"margin": 0.05, "all methods": {"on_each_member's_sign": {"agree": 3, "disagree": 0}, "on_each_pair's_order": {"agree": 2, "disagree": 0, "too_close_to_tell": 1}}, "RPBE against r²SCAN+rVV10": {"on_each_member's_sign": {"agree": 3, "disagree": 0}, "on_each_pair's_order": {"agree": 2, "disagree": 0, "too_close_to_tell": 1}, "mean_difference": -0.293, "mean_absolute_difference_as_percent_of_the_mean_size": 59.9, "mean_absolute_difference_in_changes_between_members_as_percent_of_their_mean_size": 26.8}, "PBEsol against r²SCAN+rVV10": {"on_each_member's_sign": {"agree": 3, "disagree": 0}, "on_each_pair's_order": {"agree": 3, "disagree": 0}, "mean_difference": 0.04, "mean_absolute_difference_as_percent_of_the_mean_size": 8.2, "mean_absolute_difference_in_changes_between_members_as_percent_of_their_mean_size": 9.8}}}]}